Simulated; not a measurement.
{"formula": "Ca2NiSi2", "space_group": "C2/m", "property": "orbital make-up of the electronic states", "method": {"name": "r²SCAN, with Löwdin's projections of the states", "program": "our DFT code", "known_error": "In our tests on 61 crystals, our DFT code and VASP agreed within 0.05 eV on a centre and 1 point on a share nine times in ten, but another choice of orbitals often changes a share by 10 to 60% of itself, and typically moves a centre by 0.1 eV, or by 0.3 for an early metal's d and 0.7 for a metal's p."}, "notes": ["Our DFT code projects the states on free atoms' orbitals, made orthogonal by Löwdin's method, and our own script averages over energy, so counts and shares are approximate.", "A shell's centre is the mean energy of the middle 80% of its filled states, over all its element's atoms, and its marks are the means around their 10% and 90% points. Its count includes its share of the bonds, so a formally empty shell has one too.", "Energies are from the Fermi level, and states are counted down to −12 eV, or −17 for Si 3p. A shell may have gaps between its marks, so its centre is a mean and needn't be a level. Weight in a distant band can pull a mark far out, and the centre too.", "Densities of states are of both spins, and are converged to about 5%, except beside narrow peaks and in dips. Those at the Fermi level are averaged over about 0.1 eV, so beside a steep edge they take in its tail.", "The rest of the states lies in shells that aren't named, such as most elements' outer s, or in no orbital, as between the atoms. Most metals' empty p shells aren't projected on, so their neighbours' counts and shares take in part of that weight.", "The empty d shell of Ca is projected on for the shares, and not for the counts.", "The d shell of Ca is wide enough to take in part of the neighbours' states, so its weight at the Fermi level can be too high."], "values": {"filled_shells": {"Ni 3d": {"electrons_per_atom": 8.9, "centre_eV": -2.12, "lower_mark_eV": -3.3, "upper_mark_eV": -1.0}, "Si 3p": {"electrons_per_atom": 3.5, "centre_eV": -2.4, "lower_mark_eV": -4.9, "upper_mark_eV": -0.5}}, "states_at_the_fermi_level_per_eV_per_atom": 0.52, "mean_states_per_eV_per_atom_in_ranges_from_the_fermi_level": {"−1.5 to 0 eV": 0.66, "−0.3 to 0 eV": 0.53, "0 to 0.3 eV": 0.45, "0 to 1.5 eV": 0.43}, "shares_at_the_fermi_level_percent": {"Si 3p": 38, "Ca 3d": 28, "Ni 3d": 22, "the rest": 12}, "states_at_the_fermi_level_per_eV_per_atom_of_its_element": {"Ca 3d": 0.36, "Ni 3d": 0.58, "Si 3p": 0.5}}, "structure": {"cell": {"a": 10.823, "b": 4.143, "c": 10.181, "beta": 118.26}, "sites": [["Ca", "4i", -0.003, 0, 0.3333], ["Ca", "4i", 0.1902, 0, 0.1078], ["Ni", "4i", 0.2859, 0, 0.6534], ["Si", "4i", 0.314, 0, 0.4378], ["Si", "4i", 0.4964, 0, 0.1182]], "relaxed_in": "r²SCAN", "starting_structure": "a guess, made by putting other elements into a structure that a learned potential had relaxed, and scaling its cell"}, "ground_state": {"method": "r²SCAN", "program": "our DFT code", "energy_above_hull_meV_per_atom": 62, "magnetic_order": "none"}, "notes_on_the_results": {"notes": ["Within 1.5 eV of the Fermi level the density of states, per eV and atom and averaged over about 0.1 eV, is highest (0.89) at the lower end of that range. Within 1.5 eV of the Fermi level it is lowest (0.28) at +0.55 eV."]}, "run_times": {"this_property": ["Our DFT code, r²SCAN single point with density of states, 2 runs (10 atoms, 10×10×10 k-mesh, 18×18×18 k-mesh for the density of states): 93 s to 1.9 min each on 16 vCPUs (AMD EPYC).", "Of these, the runs added for the analysis of the shells (methods run: r²SCAN) used 31 vCPU-minutes.", "Of these, the runs added for the analysis of the Fermi level (methods run: r²SCAN) used 25 vCPU-minutes.", "A calculation may also rest on runs that weren't added for it."]}}